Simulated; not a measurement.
{"formula": "Zr2MnRu5B2", "space_group": "P4/mbm", "property": "magnetic ground state among collinear orders", "method": {"name": "r²SCAN", "program": "dft", "known_error": "On metals of V to Ni other than oxides and halides in our tests, it told rightly whether a magnet has a net moment or is an antiferromagnet in 82 of 96, made strong magnets' net moments 14% too large on average, and gave moments to 13 of 22 that have no magnetic order. Its competing phases and elements may have used any of our builds. Put on one zero, their energies agreed within 0.13 meV per atom in nine of ten, but about one magnetic run in fifty ended in another state."}, "notes": ["The moments are spins alone, and a site's is that within a sphere whose radius is about 0.4 of its atom's shortest bond.", "A label such as Ru1 counts that element's sites, in the structure's order.", "The polarisation is averaged over about 0.1 eV.", "Moments that are too large can reverse the polarisation's sign, as they do in iron.", "In our tests r²SCAN made most magnetic metals' net moments too large, a few by over half. A weak moment can be several times too large, and even a large one may not be real."], "caution": "Some of these results are doubtful; see the notes after them.", "structure": {"cell": {"a": 9.307, "c": 3.07}, "sites": [["Zr", "4g", 0.176, 0.676, 0], ["Mn", "2a", 0, 0, 0], ["Ru", "2c", 0, 0.5, 0.5], ["Ru", "8j", 0.0711, 0.2149, 0.5], ["B", "4g", 0.3763, 0.8763, 0]], "relaxed_in": "r²SCAN", "starting_structure": "a guess, made by putting other elements into another crystal's structure, and relaxing or resizing it with learned potentials"}, "values": {"magnetic_order": "ferromagnetic", "kind_of_order_is_decided_in_this_method": false, "net_moment_μB_per_formula_unit": 2.52, "magnetisation_T": 0.22, "site_moments_μB": {"Mn": 3.29, "Ru1": -0.1, "Ru2": -0.1}, "spin_polarisation_at_fermi_level_percent": 23, "list_of_orders": [{"order": "parallel spins", "energy_meV_per_magnetic_atom": 0}, {"order": "spins opposed in half of the Mn–Mn pairs at 3.07 Å and none at 6.58 Å", "energy_meV_per_magnetic_atom": 5.3}, {"order": "spins opposed in none of the Mn–Mn pairs at 3.07 Å and all at 6.58 Å", "energy_meV_per_magnetic_atom": 16.3}, {"order": "spins opposed in none of the Mn–Mn pairs at 3.07 Å and half at 6.58 Å", "energy_meV_per_magnetic_atom": 16.4}, {"order": "spins opposed in all of the Mn–Mn pairs at 3.07 Å and none at 6.58 Å", "energy_meV_per_magnetic_atom": 82}]}, "ground_state": {"method": "r²SCAN", "program": "dft", "energy_above_hull_meV_per_atom": 0}, "notes_on_the_results": {"notes": ["By their coarse meshes of k-points, the list's energies can be several meV off.", "The magnetic order is undecided, since the lowest states are too close to rank with confidence. One of them has opposed spins and no net moment, and the values are for another.", "This is the lowest state found from seven collinear starts. The list's distances and energies, per Mn, are from rougher runs with fewer k-points, on the structure relaxed from parallel spins. With the two compared states relaxed and with the full k-points, the best other state lies 3.2 meV per Mn higher. The list leaves out further states, from +91 up.", "By our own fit to the orders' energies, the couplings compete. So a non-collinear order, which this search leaves out, may be lower."]}}